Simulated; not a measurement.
{"material": "Fm-3m Au(111) on P-3m1 La₂O₃(0001)", "family": "metals on semiconductors and insulators", "design": {"substrate": "La2O3", "film": "Au", "fit": 1}, "method": "One abrupt interface between two stoichiometric slabs in vacuum, at 0 K, with the film strained to the substrate. Indices are on the axes of each space group's standard setting. Each crystal was relaxed beforehand in r²SCAN+rVV10 in VASP. The learned potential PET-MAD ranked its faces and endings, and with D3 chose the arrangement, and but for magnetic metals and some other magnets set the film's thinning and inner displacements and each slab's far face, which DFT holds as they are. r²SCAN+rVV10 in our DFT code (PAW, 480 eV, dipole correction) relaxed up to 6 Å on each side of the interface, and the same atoms of each slab alone, for up to three pairs of endings. The values are those of the pair with the highest work of separation less the cost of its two cuts, which is the potential's less what the bare slabs gain in DFT. Band edges are those of the unstrained bulk crystals in HSE06, plus any spin–orbit shift from r²SCAN in VASP, lined up by the atoms' potentials in each slab's middle, and followed to the interface along any field there.", "check_against_measurements": {"summary": "The barriers were compared with published measurements on 249 pairs, whatever face was measured and with a pair's two barriers related by its measured gap, and were 0.45 eV off for electrons and 0.53 for holes (root mean square), with the largest misses on wide gaps. Their differences between two substrates under one metal beat predicting none, though for electrons only narrowly without the gaps of over 5 eV, but those between two metals on one substrate didn't: they were 0.44 eV off against 0.38, though 70% of those measured at 0.2 eV or more had the right sign. The works were compared with those of 62 pairs, mostly from liquid drops on ceramics or glass and then raised by 28% (the median by which the solid metals' calculated surface energies exceed their liquids' measured surface tensions), and were 0.76 J/m² too high on average, most of all on nitrides, SiC and diamond, and their differences were worse than predicting none (1.04 against 0.54 J/m²). The dipole is unchecked. Where two metals' barriers were calculated to differ by 0.65 eV or more, the measured difference was typically a third of that, so a ranking of metals is the calculation's, and may not hold in real contacts. The 25 electron barriers that were calculated at 0.6 eV or less, with 1.5 eV or more for holes, were 0.5 eV too low on average. About a fifth of the library was added after this comparison: most of its magnets, ordered alloys and semimetals, every crystal of over 24 atoms, and those with Pr, Nd or a noble gas. Eleven electron barriers with those metals, seven of them Cr's, were then 0.77 eV off, or 0.43 without Cr on BN, which was 2.2 eV too low. Three more were stopped unfinished.", "properties": {"electron barrier": {"bar": "missed, with an error in a change of substrate of 0.63 eV, against a bar of 0.40 and 1.31 for predicting no change", "least_change_taken_as_resolved": "0.65 eV"}, "hole barrier": {"bar": "missed, with an error in a change of substrate of 0.80 eV, against a bar of 0.40 and 1.71 for predicting no change", "least_change_taken_as_resolved": "0.8 eV"}}, "failed": {"a barrier's change between two metals on one substrate": "an error of 0.44 eV, against a bar of 0.40 and 0.38 for predicting no change", "work of separation": "an error in a change of 1.04 J/m², against a bar of 0.45 and 0.54 for predicting no change"}}, "warnings": ["Nothing tests how far the two crystals would react in time, or whether this interface could be grown. Other faces, endings or oxygen contents can give very different values."], "caution": "Some of these results are doubtful; see the notes after them.", "substrate": {"formula": "La2O3", "space_group": "P-3m1", "lattice_lengths_A": [3.924, 3.924, 6.077], "face": "(0001)", "cells_in_the_ending": 1, "outer_planes_before_relaxing": "O, La at 0.7 Å, O at 2.1 Å", "on_the_relaxed_bare_face": "each element's outermost atom lies at a depth of 0.0 Å for O and 0.6 Å for La", "hse06_gap_eV": 5.27, "r2scan_rvv10_gap_without_spin_orbit_coupling_eV": 4.18, "spin_orbit_coupling_included": true, "bare_ionisation_energy_eV": 6.37, "bare_electron_affinity_eV": 1.09}, "film": {"formula": "Au", "space_group": "Fm-3m", "lattice_lengths_A": [4.112, 4.112, 4.112], "face": "(111)", "cells_in_the_ending": 1, "outer_planes_before_relaxing": "Au, Au at 2.4 Å", "note": "The lattice lengths are the unstrained crystal's, and the bare levels the strained film's.", "bare_work_function_eV": 5.21}, "fit": "7 cells of Au(111) on 4 of La₂O₃(0001), with [3-1-2] along [11-20], in 53.3 Å² and 95 atoms; the film is strained by +2.0% and +2.0% in the plane and −2.7% along its normal", "values": {"electron_barrier_eV": 2.95, "hole_barrier_eV": 2.32, "work_of_separation_J_per_m2": 0.8, "shortest_distance_across_A": 2.4, "interface_dipole_eV": 1.17}, "standard_errors": {}, "definitions": {"electron_barrier_eV": "The substrate's conduction edge less the Fermi level.", "hole_barrier_eV": "The Fermi level less the substrate's valence edge.", "work_of_separation_J_per_m2": "The energy to part the interface into two relaxed slabs, with the film still strained.", "shortest_distance_across_A": "The shortest distance between an atom of the substrate and one of the film.", "interface_dipole_eV": "How far joining raises the film's levels against the substrate's, from where a common vacuum level puts them."}, "search": ["the learned potential PET-MAD, with D3's dispersion, relaxed 32 placings, and has a work of separation of 0.80 J/m² for this one", "La₂O₃ ends, before relaxing and in one cell of its face, in O, La at 0.7 Å, O at 2.1 Å"], "other_endings": [], "bonding": "shortest distance across 2.40 Å (Au–O, the film's atom first); contacts within 1.17 times their covalent radii and 0.7 Å of both atoms' shortest: Au–La 11.2 per nm² at 3.27–3.89 Å", "structure": {"cell_A": [[7.848, 0.0, 0.0], [-3.924, 6.797, 0.0], [0.0, 0.0, 43.2]], "symbols": "O La O La O O La O La O O La O La O O La O La O O La O La O O La O La O O La O La O O La O La O O La O La O O La O La O O La O La O O La O La O Au Au Au Au Au Au Au Au Au Au Au Au Au Au Au Au Au Au Au Au Au Au Au Au Au Au Au Au Au Au Au Au Au Au Au", "substrate_atoms": 60, "positions_from_the_learned_potential_A": [[-0.0, 2.26, 7.48], [1.96, 1.13, 8.11], [0.0, 0.01, 9.65], [-0.0, 2.26, 11.14], [1.96, 1.13, 11.81], [-0.0, 2.27, 13.58], [1.96, 1.13, 14.24], [0.0, 0.0, 15.73], [-0.0, 2.27, 17.22], [1.96, 1.13, 17.88], [-0.03, 2.25, 19.72], [1.97, 1.08, 20.32], [-3.75, 6.59, 21.76], [0.03, 2.36, 23.33], [1.91, 1.17, 23.94], [-1.96, 5.66, 7.48], [-0.0, 4.53, 8.11], [-1.96, 3.4, 9.65], [-1.96, 5.66, 11.14], [0.0, 4.53, 11.81], [-1.96, 5.66, 13.58], [-0.0, 4.53, 14.24], [-1.96, 3.4, 15.73], [-1.96, 5.66, 17.22], [-0.0, 4.53, 17.88], [-1.96, 5.67, 19.53], [-0.05, 4.57, 20.32], [-1.93, 3.68, 21.77], [-1.94, 5.68, 23.31], [0.07, 4.6, 23.96], [3.92, 2.26, 7.48], [5.88, 1.13, 8.11], [3.93, 0.01, 9.65], [3.92, 2.26, 11.14], [5.89, 1.13, 11.81], [3.92, 2.27, 13.58], [5.89, 1.13, 14.24], [3.92, -0.0, 15.73], [3.92, 2.27, 17.22], [5.89, 1.13, 17.88], [3.95, 2.24, 19.69], [5.88, 1.12, 20.41], [-0.23, 6.72, 21.73], [3.87, 2.28, 23.33], [5.9, 1.16, 23.16], [1.96, 5.66, 7.48], [3.92, 4.53, 8.11], [1.96, 3.4, 9.65], [1.96, 5.66, 11.14], [3.93, 4.53, 11.81], [1.96, 5.66, 13.58], [3.92, 4.53, 14.24], [1.96, 3.4, 15.73], [1.96, 5.66, 17.22], [3.92, 4.53, 17.88], [1.96, 5.7, 19.68], [3.96, 4.55, 20.32], [2.02, 3.44, 21.95], [2.05, 5.63, 23.34], [3.97, 4.49, 24.04], [5.28, 2.77, 35.72], [4.72, 4.38, 33.37], [3.59, 3.09, 31.07], [5.26, 2.79, 28.76], [4.68, 4.36, 26.37], [2.48, 1.8, 35.72], [1.92, 3.41, 33.37], [0.79, 2.12, 31.07], [2.48, 1.78, 28.77], [1.9, 3.4, 26.49], [0.79, 6.65, 35.72], [4.16, 1.47, 33.37], [3.03, 0.18, 31.07], [0.78, 6.63, 28.78], [4.18, 1.43, 26.44], [-0.33, 0.82, 35.72], [-0.89, 2.44, 33.37], [5.83, 1.15, 31.07], [-0.31, 0.83, 28.77], [-0.93, 2.43, 26.44], [-2.01, 5.68, 35.72], [1.35, 0.5, 33.37], [4.15, 6.0, 31.07], [-2.02, 5.67, 28.67], [1.34, 0.53, 26.39], [0.23, 3.74, 35.72], [-0.33, 5.35, 33.37], [-1.45, 4.06, 31.07], [0.22, 3.74, 28.77], [-0.29, 5.33, 26.39], [3.04, 4.71, 35.72], [2.48, 6.33, 33.37], [1.35, 5.03, 31.07], [3.04, 4.71, 28.77], [2.48, 6.37, 26.46]], "relaxed_positions_A": [[-0.0, 2.26, 7.48], [1.96, 1.13, 8.11], [0.0, 0.01, 9.65], [-0.0, 2.26, 11.14], [1.96, 1.13, 11.81], [0.0, 2.27, 13.58], [1.96, 1.13, 14.24], [0.0, 0.0, 15.73], [0.0, 2.27, 17.22], [1.96, 1.13, 17.88], [-0.02, 2.26, 19.72], [1.96, 1.09, 20.31], [-3.79, 6.66, 21.79], [0.02, 2.33, 23.32], [1.91, 1.15, 23.97], [-1.96, 5.66, 7.48], [-0.0, 4.53, 8.11], [-1.96, 3.4, 9.65], [-1.96, 5.66, 11.14], [0.0, 4.53, 11.81], [-1.96, 5.66, 13.58], [0.0, 4.53, 14.24], [-1.96, 3.4, 15.73], [-1.96, 5.66, 17.22], [0.0, 4.53, 17.88], [-1.96, 5.67, 19.58], [-0.03, 4.56, 20.31], [-1.94, 3.6, 21.79], [-1.95, 5.67, 23.29], [0.04, 4.59, 23.99], [3.92, 2.26, 7.48], [5.88, 1.13, 8.11], [3.93, 0.01, 9.65], [3.92, 2.26, 11.14], [5.89, 1.13, 11.81], [3.92, 2.27, 13.58], [5.89, 1.13, 14.24], [3.92, 0.0, 15.73], [3.92, 2.27, 17.22], [5.89, 1.13, 17.88], [3.94, 2.25, 19.7], [5.88, 1.13, 20.38], [-0.16, 6.74, 21.77], [3.88, 2.27, 23.32], [5.89, 1.15, 23.36], [1.96, 5.66, 7.48], [3.92, 4.53, 8.11], [1.96, 3.4, 9.65], [1.96, 5.66, 11.14], [3.93, 4.53, 11.81], [1.96, 5.66, 13.58], [3.92, 4.53, 14.24], [1.96, 3.4, 15.73], [1.96, 5.66, 17.22], [3.92, 4.53, 17.88], [1.96, 5.69, 19.69], [3.95, 4.55, 20.31], [1.99, 3.43, 21.92], [2.01, 5.64, 23.33], [3.97, 4.49, 24.03], [5.28, 2.76, 35.67], [4.72, 4.37, 33.32], [3.59, 3.08, 31.02], [5.25, 2.8, 28.74], [4.68, 4.36, 26.33], [2.48, 1.78, 35.67], [1.91, 3.4, 33.32], [0.79, 2.11, 31.02], [2.48, 1.77, 28.74], [1.92, 3.4, 26.48], [0.79, 6.64, 35.67], [4.16, 1.46, 33.32], [3.03, 0.17, 31.02], [0.78, 6.61, 28.75], [4.19, 1.43, 26.46], [-0.33, 0.81, 35.67], [-0.89, 2.43, 33.32], [5.83, 1.14, 31.02], [-0.29, 0.83, 28.75], [-0.93, 2.43, 26.46], [-2.01, 5.67, 35.67], [1.35, 0.49, 33.32], [4.15, 5.99, 31.02], [-2.01, 5.67, 28.61], [1.36, 0.54, 26.34], [0.23, 3.73, 35.67], [-0.33, 5.34, 33.32], [-1.45, 4.05, 31.02], [0.21, 3.74, 28.74], [-0.27, 5.33, 26.34], [3.04, 4.7, 35.67], [2.48, 6.31, 33.32], [1.35, 5.02, 31.02], [3.05, 4.71, 28.74], [2.5, 6.38, 26.47]], "largest_force_eV_per_A": 0.042}, "notes_on_the_results": {"known_limit": "Against measurements of liquid metals on crystals with a gap, this method's works of separation did worse than predicting no change. They are those of ideal, clean faces, and can be many times the measured ones, above all on diamond, SiC and nitrides. "}, "run_times": ["structure search with the learned potential PET-MAD and D3 (95 atoms): 84 s on 16 vCPUs (AMD EPYC).", "r²SCAN+rVV10 potentials and edges of a bulk crystal in our DFT code (5 atoms): 6 s on 16 vCPUs (AMD EPYC).", "HSE06 band edges of a bulk crystal in our DFT code (5 atoms): 7 s on 16 vCPUs (AMD EPYC).", "r²SCAN+rVV10 relaxation of a slab in our DFT code, 3 runs (35 to 95 atoms): 39 to 821 s each on 16 vCPUs (AMD EPYC, Intel Xeon).", "r²SCAN+rVV10 single point of a slab in our DFT code, 3 runs (35 to 95 atoms): 40 to 448 s each on 16 vCPUs (AMD EPYC, Intel Xeon)."]}